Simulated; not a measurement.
{"material": "F-43m InP(110) on P6₃/mmc BN(0001)", "family": "junctions of semiconductors and insulators", "design": {"substrate": "BN", "film": "InP", "fit": 1}, "method": "One abrupt interface between two stoichiometric slabs in vacuum, at 0 K, with the film strained to the substrate. Indices are on the axes of each space group's standard setting. Each crystal was relaxed beforehand in r²SCAN+rVV10 in VASP. The learned potential PET-MAD ranked its faces and endings, and with D3 chose the arrangement, and but for magnetic metals and some other magnets set the film's thinning and inner displacements and each slab's far face, which DFT holds as they are. r²SCAN+rVV10 in our DFT code (PAW, 480 eV, dipole correction) relaxed up to 6 Å on each side of the interface, and the same atoms of each slab alone, for up to three pairs of endings. The values are those of the pair with the highest work of separation less the cost of its two cuts, which is the potential's less what the bare slabs gain in DFT. Band edges are those of the unstrained bulk crystals in HSE06, plus any spin–orbit shift from r²SCAN in VASP, lined up by the atoms' potentials in each slab's middle, and followed to the interface along any field there.", "check_against_measurements": {"summary": "The valence offsets were compared with published measurements on 103 pairs, whatever face was measured, and the conduction offsets on 40, many of them derived from measured gaps. They were 0.91 and 0.93 eV off (root mean square). Half of the valence offsets were within 0.38 eV, but 19 missed by over 1 eV, and the worst by 3.9 eV. Sorted afterwards, those with a face that is said to be made neutral by a partly filled plane, or with a warning of a field, did no better than predicting no change, and those with a gap of over 6 eV were about 1.2 eV off. The work and the dipole are unchecked. About a fifth of the library was added after this comparison: most of its magnets, ordered alloys and semimetals, every crystal of over 24 atoms, and those with Pr, Nd or a noble gas.", "properties": {"valence offset": {"bar": "missed, with a mean error in a change of 0.92 eV, against a bar of 0.35 and 1.76 for predicting no change", "least_change_taken_as_resolved": "0.95 eV"}, "conduction offset": {"bar": "missed, with a mean error in a change of 0.70 eV, against a bar of 0.35 and 1.42 for predicting no change", "least_change_taken_as_resolved": "0.95 eV"}}}, "known_limit": "Our DFT code often warns that a k-mesh, which is shifted off Γ, lacks the crystal's symmetry. For 107 bulk crystals with that warning, the HSE06 gaps were within 0.1 eV of VASP's. Its effect on the slabs is untested.", "warnings": ["Nothing tests how far the two crystals would react in time, or whether this interface could be grown. Other faces, endings or oxygen contents can give very different values."], "substrate": {"formula": "BN", "space_group": "P6_3/mmc", "lattice_lengths_A": [2.502, 2.502, 6.471], "face": "(0001)", "cells_in_the_ending": 1, "outer_planes_before_relaxing": "BN, BN at 3.2 Å", "on_the_relaxed_bare_face": "each element's outermost atom lies at a depth of 0.0 Å for B and 0.0 Å for N", "hse06_gap_eV": 5.52, "r2scan_rvv10_gap_without_spin_orbit_coupling_eV": 4.72, "spin_orbit_coupling_included": false, "bare_ionisation_energy_eV": 6.58, "bare_electron_affinity_eV": 1.07}, "film": {"formula": "InP", "space_group": "F-43m", "lattice_lengths_A": [5.886, 5.886, 5.886], "face": "(110)", "cells_in_the_ending": 1, "outer_planes_before_relaxing": "InP, InP at 2.1 Å", "on_the_relaxed_bare_face": "each element's outermost atom lies at a depth of 0.0 Å for P and 0.6 Å for In", "note": "The lattice lengths are the unstrained crystal's, and the bare levels the strained film's.", "hse06_gap_eV": 1.38, "r2scan_rvv10_gap_without_spin_orbit_coupling_eV": 1.06, "spin_orbit_coupling_included": true, "bare_ionisation_energy_eV": 5.64, "bare_electron_affinity_eV": 4.26}, "fit": "3 cells of InP(110) on 14 of BN(0001), with [1-10] along [1-100], in 75.9 Å² and 234 atoms; the film is strained by +4.1% and −0.8% in the plane and −0.6% along its normal", "values": {"valence_offset_eV": 1.23, "conduction_offset_eV": -2.91, "work_of_separation_J_per_m2": 0.25, "shortest_distance_across_A": 3.4, "interface_dipole_eV": 0.29, "alignment": "straddling (type I), with the lower conduction edge in InP and the higher valence edge in InP"}, "standard_errors": {}, "definitions": {"valence_offset_eV": "The film's valence edge less the substrate's.", "conduction_offset_eV": "The film's conduction edge less the substrate's.", "work_of_separation_J_per_m2": "The energy to part the interface into two relaxed slabs, with the film still strained.", "shortest_distance_across_A": "The shortest distance between an atom of the substrate and one of the film.", "interface_dipole_eV": "How far joining raises the film's levels against the substrate's, from where a common vacuum level puts them."}, "search": ["the learned potential PET-MAD, with D3's dispersion, relaxed 32 placings, and has a work of separation of 0.23 J/m² for this one", "BN ends, before relaxing and in one cell of its face, in BN, BN at 3.2 Å", "InP ends, before relaxing and in one cell of its face, in InP, InP at 2.1 Å"], "other_endings": [], "bonding": "shortest distance across 3.40 Å (P–N, the film's atom first); contacts within 1.17 times their covalent radii and 0.7 Å of both atoms' shortest: none", "structure": {"cell_A": [[0.0, 4.334, 0.0], [-17.516, 0.0, 0.0], [0.0, 0.0, 56.0]], "symbols": "B N B N B N B N B N B N B N B N B N B N B N B N B N B N B N B N B N B N B N B N B N B N B N B N B N B N B N B N B N B N B N B N B N B N B N B N B N B N B N B N B N B N B N B N B N B N B N B N B N B N B N B N B N B N B N B N B N B N B N B N B N B N B N B N B N B N B N B N B N B N B N B N B N B N B N B N B N B N B N B N B N B N B N B N In P In P In P In P In P In P In P In P In P In P In P In P In P In P In P In P In P In P In P In P In P In P In P In P In P In P In P In P In P In P In P In P In P", "substrate_atoms": 168, "positions_from_the_learned_potential_A": [[-15.0, 1.44, 7.53], [-13.75, 0.72, 7.52], [-13.77, 0.71, 10.85], [-15.02, 1.44, 10.85], [-15.01, 1.44, 14.22], [-13.76, 0.72, 14.22], [-13.76, 0.72, 17.45], [-15.01, 1.44, 17.45], [-15.01, 1.44, 20.81], [-13.75, 0.72, 20.81], [-13.77, 0.72, 24.14], [-15.02, 1.44, 24.12], [-16.25, 3.61, 7.53], [-15.0, 2.89, 7.52], [-15.02, 2.88, 10.85], [-16.27, 3.6, 10.85], [-16.26, 3.61, 14.22], [-15.01, 2.89, 14.22], [-15.01, 2.89, 17.45], [-16.26, 3.61, 17.45], [-16.26, 3.61, 20.81], [-15.01, 2.89, 20.81], [-15.01, 2.88, 24.15], [-16.27, 3.61, 24.17], [-12.49, 1.44, 7.53], [-11.24, 0.72, 7.52], [-11.27, 0.71, 10.85], [-12.52, 1.44, 10.85], [-12.51, 1.44, 14.22], [-11.26, 0.72, 14.22], [-11.26, 0.72, 17.45], [-12.51, 1.44, 17.45], [-12.5, 1.44, 20.82], [-11.25, 0.72, 20.82], [-11.26, 0.72, 24.18], [-12.51, 1.44, 24.15], [-13.75, 3.61, 7.53], [-12.49, 2.89, 7.52], [-12.52, 2.88, 10.85], [-13.77, 3.6, 10.85], [-13.76, 3.61, 14.22], [-12.51, 2.89, 14.22], [-12.51, 2.89, 17.45], [-13.76, 3.61, 17.45], [-13.75, 3.61, 20.81], [-12.5, 2.89, 20.82], [-12.51, 2.88, 24.17], [-13.76, 3.61, 24.15], [-9.99, 1.44, 7.53], [-8.74, 0.72, 7.52], [-8.77, 0.71, 10.85], [-10.02, 1.44, 10.85], [-10.01, 1.44, 14.22], [-8.76, 0.72, 14.22], [-8.76, 0.72, 17.45], [-10.01, 1.44, 17.45], [-10.0, 1.44, 20.82], [-8.75, 0.72, 20.82], [-8.76, 0.72, 24.15], [-10.01, 1.44, 24.17], [-11.24, 3.61, 7.53], [-9.99, 2.89, 7.52], [-10.02, 2.88, 10.85], [-11.27, 3.6, 10.85], [-11.26, 3.61, 14.22], [-10.01, 2.89, 14.22], [-10.01, 2.89, 17.45], [-11.26, 3.61, 17.45], [-11.25, 3.61, 20.82], [-10.0, 2.89, 20.82], [-10.0, 2.88, 24.19], [-11.26, 3.61, 24.21], [-7.49, 1.44, 7.53], [-6.24, 0.72, 7.52], [-6.27, 0.71, 10.85], [-7.52, 1.44, 10.85], [-7.51, 1.44, 14.22], [-6.26, 0.72, 14.22], [-6.26, 0.72, 17.45], [-7.51, 1.44, 17.45], [-7.5, 1.44, 20.81], [-6.25, 0.72, 20.81], [-6.26, 0.72, 24.16], [-7.51, 1.44, 24.11], [-8.74, 3.61, 7.53], [-7.49, 2.89, 7.52], [-7.52, 2.88, 10.85], [-8.77, 3.6, 10.85], [-8.76, 3.61, 14.22], [-7.51, 2.89, 14.22], [-7.51, 2.89, 17.45], [-8.76, 3.61, 17.45], [-8.75, 3.61, 20.82], [-7.5, 2.89, 20.81], [-7.51, 2.88, 24.15], [-8.76, 3.61, 24.16], [-4.99, 1.44, 7.53], [-3.74, 0.72, 7.52], [-3.76, 0.71, 10.85], [-5.01, 1.44, 10.85], [-5.0, 1.44, 14.22], [-3.75, 0.72, 14.22], [-3.75, 0.72, 17.45], [-5.0, 1.44, 17.45], [-5.0, 1.44, 20.81], [-3.75, 0.72, 20.8], [-3.75, 0.72, 24.14], [-5.0, 1.44, 24.18], [-6.24, 3.61, 7.53], [-4.99, 2.89, 7.52], [-5.01, 2.88, 10.85], [-6.27, 3.6, 10.85], [-6.26, 3.61, 14.22], [-5.0, 2.89, 14.22], [-5.0, 2.89, 17.45], [-6.26, 3.61, 17.45], [-6.25, 3.61, 20.81], [-5.0, 2.89, 20.81], [-5.0, 2.88, 24.17], [-6.26, 3.61, 24.19], [-2.49, 1.44, 7.53], [-1.23, 0.72, 7.52], [-1.26, 0.71, 10.85], [-2.51, 1.44, 10.85], [-2.5, 1.44, 14.22], [-1.25, 0.72, 14.22], [-1.25, 0.72, 17.45], [-2.5, 1.44, 17.45], [-2.5, 1.44, 20.8], [-1.25, 0.72, 20.8], [-1.25, 0.72, 24.12], [-2.5, 1.44, 24.08], [-3.74, 3.61, 7.53], [-2.49, 2.89, 7.52], [-2.51, 2.88, 10.85], [-3.76, 3.6, 10.85], [-3.75, 3.61, 14.22], [-2.5, 2.89, 14.22], [-2.5, 2.89, 17.45], [-3.75, 3.61, 17.45], [-3.75, 3.61, 20.81], [-2.5, 2.89, 20.8], [-2.5, 2.88, 24.13], [-3.75, 3.61, 24.15], [-17.5, 1.44, 7.53], [-16.25, 0.72, 7.52], [-16.27, 0.71, 10.85], [-0.01, 1.44, 10.85], [0.0, 1.44, 14.22], [-16.26, 0.72, 14.22], [-16.26, 0.72, 17.45], [0.0, 1.44, 17.45], [-17.51, 1.44, 20.81], [-16.26, 0.72, 20.81], [-16.26, 0.71, 24.15], [-17.51, 1.44, 24.15], [-1.23, 3.61, 7.53], [-17.5, 2.89, 7.52], [-0.01, 2.88, 10.85], [-1.26, 3.6, 10.85], [-1.25, 3.61, 14.22], [0.0, 2.89, 14.22], [0.0, 2.89, 17.45], [-1.25, 3.61, 17.45], [-1.24, 3.61, 20.8], [-17.51, 2.89, 20.8], [-17.52, 2.88, 24.15], [-1.25, 3.61, 24.13], [-0.94, 4.12, 47.85], [-13.8, 1.95, 48.48], [-15.14, 1.95, 46.28], [-16.55, 4.12, 46.2], [-0.55, 4.12, 44.11], [-13.65, 1.95, 44.17], [-15.13, 1.94, 42.08], [-16.54, 4.11, 42.08], [-0.53, 4.11, 40.01], [-13.62, 1.94, 40.01], [-15.13, 1.94, 37.94], [-16.54, 4.11, 37.94], [-0.53, 4.11, 35.87], [-13.62, 1.94, 35.87], [-15.13, 1.94, 33.8], [-16.54, 4.11, 33.8], [-0.54, 4.11, 31.75], [-13.65, 1.95, 31.72], [-15.12, 1.95, 29.6], [-16.54, 4.12, 29.66], [-0.91, 4.12, 27.98], [-13.76, 1.95, 27.43], [-12.62, 4.12, 47.85], [-7.96, 1.95, 48.48], [-9.3, 1.95, 46.28], [-10.71, 4.12, 46.2], [-12.22, 4.12, 44.11], [-7.81, 1.95, 44.17], [-9.29, 1.94, 42.08], [-10.71, 4.11, 42.08], [-12.21, 4.11, 40.01], [-7.79, 1.94, 40.01], [-9.29, 1.94, 37.94], [-10.71, 4.11, 37.94], [-12.21, 4.11, 35.87], [-7.79, 1.94, 35.87], [-9.29, 1.94, 33.8], [-10.71, 4.11, 33.8], [-12.22, 4.12, 31.76], [-7.8, 1.95, 31.72], [-9.28, 1.95, 29.61], [-10.69, 4.12, 29.67], [-12.57, 4.11, 27.98], [-7.94, 1.94, 27.43], [-6.78, 4.12, 47.85], [-2.13, 1.95, 48.48], [-3.47, 1.95, 46.28], [-4.87, 4.12, 46.2], [-6.39, 4.12, 44.11], [-1.97, 1.95, 44.17], [-3.45, 1.94, 42.08], [-4.87, 4.11, 42.08], [-6.37, 4.11, 40.01], [-1.95, 1.94, 40.01], [-3.45, 1.94, 37.94], [-4.87, 4.11, 37.94], [-6.37, 4.11, 35.87], [-1.95, 1.94, 35.87], [-3.45, 1.94, 33.8], [-4.87, 4.11, 33.8], [-6.38, 4.12, 31.76], [-1.97, 1.94, 31.72], [-3.45, 1.95, 29.6], [-4.86, 4.11, 29.66], [-6.75, 4.11, 27.98], [-2.11, 1.95, 27.42]], "relaxed_positions_A": [[-15.0, 1.44, 7.53], [-13.75, 0.72, 7.52], [-13.77, 0.71, 10.85], [-15.02, 1.44, 10.85], [-15.01, 1.44, 14.22], [-13.76, 0.72, 14.22], [-13.76, 0.72, 17.45], [-15.01, 1.44, 17.45], [-15.01, 1.44, 20.78], [-13.76, 0.72, 20.78], [-13.76, 0.72, 24.09], [-15.01, 1.44, 24.07], [-16.25, 3.61, 7.53], [-15.0, 2.89, 7.52], [-15.02, 2.88, 10.85], [-16.27, 3.6, 10.85], [-16.26, 3.61, 14.22], [-15.01, 2.89, 14.22], [-15.01, 2.89, 17.45], [-16.26, 3.61, 17.45], [-16.26, 3.61, 20.78], [-15.01, 2.89, 20.78], [-15.01, 2.89, 24.1], [-16.26, 3.61, 24.12], [-12.49, 1.44, 7.53], [-11.24, 0.72, 7.52], [-11.27, 0.71, 10.85], [-12.52, 1.44, 10.85], [-12.51, 1.44, 14.22], [-11.26, 0.72, 14.22], [-11.26, 0.72, 17.45], [-12.51, 1.44, 17.45], [-12.51, 1.44, 20.79], [-11.26, 0.72, 20.79], [-11.26, 0.72, 24.12], [-12.51, 1.44, 24.1], [-13.75, 3.61, 7.53], [-12.49, 2.89, 7.52], [-12.52, 2.88, 10.85], [-13.77, 3.6, 10.85], [-13.76, 3.61, 14.22], [-12.51, 2.89, 14.22], [-12.51, 2.89, 17.45], [-13.76, 3.61, 17.45], [-13.76, 3.61, 20.79], [-12.51, 2.89, 20.79], [-12.51, 2.89, 24.11], [-13.76, 3.61, 24.1], [-9.99, 1.44, 7.53], [-8.74, 0.72, 7.52], [-8.77, 0.71, 10.85], [-10.02, 1.44, 10.85], [-10.01, 1.44, 14.22], [-8.76, 0.72, 14.22], [-8.76, 0.72, 17.45], [-10.01, 1.44, 17.45], [-10.01, 1.44, 20.79], [-8.75, 0.72, 20.79], [-8.75, 0.72, 24.1], [-10.01, 1.45, 24.12], [-11.24, 3.61, 7.53], [-9.99, 2.89, 7.52], [-10.02, 2.88, 10.85], [-11.27, 3.6, 10.85], [-11.26, 3.61, 14.22], [-10.01, 2.89, 14.22], [-10.01, 2.89, 17.45], [-11.26, 3.61, 17.45], [-11.26, 3.61, 20.79], [-10.0, 2.89, 20.79], [-10.0, 2.89, 24.13], [-11.26, 3.61, 24.15], [-7.49, 1.44, 7.53], [-6.24, 0.72, 7.52], [-6.27, 0.71, 10.85], [-7.52, 1.44, 10.85], [-7.51, 1.44, 14.22], [-6.26, 0.72, 14.22], [-6.26, 0.72, 17.45], [-7.51, 1.44, 17.45], [-7.5, 1.44, 20.79], [-6.25, 0.72, 20.79], [-6.25, 0.72, 24.11], [-7.5, 1.44, 24.07], [-8.74, 3.61, 7.53], [-7.49, 2.89, 7.52], [-7.52, 2.88, 10.85], [-8.77, 3.6, 10.85], [-8.76, 3.61, 14.22], [-7.51, 2.89, 14.22], [-7.51, 2.89, 17.45], [-8.76, 3.61, 17.45], [-8.75, 3.61, 20.79], [-7.5, 2.89, 20.79], [-7.51, 2.89, 24.1], [-8.75, 3.61, 24.11], [-4.99, 1.44, 7.53], [-3.74, 0.72, 7.52], [-3.76, 0.71, 10.85], [-5.01, 1.44, 10.85], [-5.0, 1.44, 14.22], [-3.75, 0.72, 14.22], [-3.75, 0.72, 17.45], [-5.0, 1.44, 17.45], [-5.0, 1.44, 20.78], [-3.75, 0.72, 20.78], [-3.75, 0.72, 24.09], [-5.0, 1.44, 24.12], [-6.24, 3.61, 7.53], [-4.99, 2.89, 7.52], [-5.01, 2.88, 10.85], [-6.27, 3.6, 10.85], [-6.26, 3.61, 14.22], [-5.0, 2.89, 14.22], [-5.0, 2.89, 17.45], [-6.26, 3.61, 17.45], [-6.25, 3.61, 20.78], [-5.0, 2.89, 20.78], [-5.0, 2.89, 24.12], [-6.25, 3.61, 24.14], [-2.49, 1.44, 7.53], [-1.23, 0.72, 7.52], [-1.26, 0.71, 10.85], [-2.51, 1.44, 10.85], [-2.5, 1.44, 14.22], [-1.25, 0.72, 14.22], [-1.25, 0.72, 17.45], [-2.5, 1.44, 17.45], [-2.5, 1.44, 20.78], [-1.25, 0.72, 20.78], [-1.25, 0.72, 24.08], [-2.5, 1.44, 24.04], [-3.74, 3.61, 7.53], [-2.49, 2.89, 7.52], [-2.51, 2.88, 10.85], [-3.76, 3.6, 10.85], [-3.75, 3.61, 14.22], [-2.5, 2.89, 14.22], [-2.5, 2.89, 17.45], [-3.75, 3.61, 17.45], [-3.75, 3.61, 20.78], [-2.5, 2.89, 20.78], [-2.5, 2.89, 24.08], [-3.75, 3.61, 24.1], [-17.5, 1.44, 7.53], [-16.25, 0.72, 7.52], [-16.27, 0.71, 10.85], [-0.01, 1.44, 10.85], [0.0, 1.44, 14.22], [-16.26, 0.72, 14.22], [-16.26, 0.72, 17.45], [0.0, 1.44, 17.45], [-17.51, 1.44, 20.78], [-16.26, 0.72, 20.78], [-16.26, 0.72, 24.1], [-17.51, 1.45, 24.1], [-1.23, 3.61, 7.53], [-17.5, 2.89, 7.52], [-0.01, 2.88, 10.85], [-1.26, 3.6, 10.85], [-1.25, 3.61, 14.22], [0.0, 2.89, 14.22], [0.0, 2.89, 17.45], [-1.25, 3.61, 17.45], [-1.25, 3.61, 20.78], [-17.51, 2.89, 20.78], [-17.51, 2.89, 24.1], [-1.25, 3.61, 24.09], [-0.93, 4.12, 47.85], [-13.79, 1.95, 48.47], [-15.13, 1.95, 46.28], [-16.53, 4.11, 46.2], [-0.53, 4.11, 44.11], [-13.64, 1.94, 44.17], [-15.11, 1.94, 42.08], [-16.53, 4.11, 42.08], [-0.52, 4.11, 40.01], [-13.61, 1.94, 40.01], [-15.11, 1.94, 37.94], [-16.53, 4.11, 37.94], [-0.52, 4.11, 35.87], [-13.61, 1.94, 35.87], [-15.11, 1.94, 33.8], [-16.53, 4.11, 33.8], [-0.53, 4.11, 31.75], [-13.64, 1.93, 31.71], [-15.11, 1.93, 29.58], [-16.53, 4.1, 29.66], [-0.92, 4.11, 28.0], [-13.78, 1.92, 27.39], [-12.61, 4.12, 47.85], [-7.95, 1.95, 48.47], [-9.29, 1.95, 46.28], [-10.69, 4.11, 46.2], [-12.21, 4.11, 44.11], [-7.8, 1.94, 44.17], [-9.27, 1.94, 42.08], [-10.69, 4.11, 42.08], [-12.19, 4.11, 40.01], [-7.77, 1.94, 40.01], [-9.27, 1.94, 37.94], [-10.69, 4.11, 37.94], [-12.19, 4.11, 35.87], [-7.77, 1.94, 35.87], [-9.27, 1.94, 33.8], [-10.69, 4.11, 33.8], [-12.21, 4.1, 31.75], [-7.79, 1.94, 31.72], [-9.27, 1.93, 29.6], [-10.68, 4.1, 29.67], [-12.58, 4.09, 27.99], [-7.97, 1.93, 27.4], [-6.77, 4.12, 47.85], [-2.11, 1.95, 48.47], [-3.45, 1.95, 46.28], [-4.85, 4.11, 46.2], [-6.37, 4.11, 44.11], [-1.96, 1.94, 44.17], [-3.44, 1.94, 42.08], [-4.85, 4.11, 42.08], [-6.36, 4.11, 40.01], [-1.93, 1.94, 40.01], [-3.44, 1.94, 37.94], [-4.85, 4.11, 37.94], [-6.36, 4.11, 35.87], [-1.93, 1.94, 35.87], [-3.44, 1.94, 33.8], [-4.85, 4.11, 33.8], [-6.37, 4.11, 31.75], [-1.95, 1.94, 31.71], [-3.44, 1.94, 29.6], [-4.86, 4.11, 29.66], [-6.76, 4.1, 27.99], [-2.12, 1.94, 27.4]], "largest_force_eV_per_A": 0.064}, "run_times": ["structure search with the learned potential PET-MAD and D3 (234 atoms): 1,175 s on 16 vCPUs (AMD EPYC).", "r²SCAN+rVV10 potentials and edges of a bulk crystal in our DFT code, 2 runs (2 to 4 atoms): 3 to 13 s each on 16 vCPUs (AMD EPYC, Intel Xeon).", "HSE06 band edges of a bulk crystal in our DFT code, 2 runs (2 to 4 atoms): 4 to 19 s each on 16 vCPUs (AMD EPYC, Intel Xeon).", "r²SCAN+rVV10 relaxation of a slab in our DFT code, 3 runs (66 to 234 atoms): 60 to 428 s each on 16 vCPUs (AMD EPYC, Intel Xeon).", "r²SCAN+rVV10 single point of a slab in our DFT code, 3 runs (66 to 234 atoms): 39 to 246 s each on 16 vCPUs (AMD EPYC)."]}